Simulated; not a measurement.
{"formula": "La10In3As3", "space_group": "P-62m", "property": "plasma frequency and Fermi velocity", "method": {"name": "r²SCAN", "program": "The DFT code and BoltzTraP2 26.3.1", "known_error": "In our tests on 28 metals, its plasma frequencies missed the measured ones by 13% in the median and were mostly too high, most of all in the magnets Fe and FeSn, at 1.7 and 2.6 times the measured."}, "notes": ["BoltzTraP2 interpolated the bands from 112 irreducible k-points. The sums over the Fermi surface are at 300 K, without spin–orbit coupling. The plasma frequency is Drude's, unscreened. All electrons are taken to have one mean free path λ, which isn't calculated. Correlations that make electrons heavier are left out.", "These are the figures of the magnetic order that is given, and can change much with that order."], "caution": "The crystal's structure or ground state is in some doubt; see the notes after the results.", "values": {"plasma_frequency_eV": 1.36, "rms_fermi_velocity_1e5_m_per_s": 1.75, "resistivity_times_mean_free_path_1e-16_ohm_m2": 51.2, "lowest_plasma_frequency_eV": 1.35, "highest_plasma_frequency_eV": 1.37, "resistivity_times_mean_free_path_along_best_axis_1e-16_ohm_m2": 51.2, "resistivity_times_mean_free_path_along_worst_axis_1e-16_ohm_m2": 51.3, "spin_polarisation_of_current_percent": 0}, "structure": {"cell": {"a": 9.268, "c": 6.846}, "sites": [["La", "3f", 0.2498, 0, 0], ["La", "3g", 0.7546, 0, 0.5], ["La", "4h", "1/3", "2/3", 0.2748], ["In", "3f", 0.6058, 0, 0], ["As", "3g", 0.3784, 0, 0.5]], "relaxed_in": "r²SCAN", "starting_structure": "a guess, made by putting other elements into a known structure and scaling its cell"}, "ground_state": {"method": "r²SCAN", "program": "dft", "energy_above_hull_meV_per_atom": 108, "magnetic_order": "ferromagnetic", "kind_of_order_is_decided_in_this_method": false}, "notes_on_the_results": {"notes": ["The plasma frequency is 1.37 eV in the ab plane and 1.35 along c, with a root mean square of 1.36.", "The resistivity times λ is 51.2 × 10⁻¹⁶ Ω m² in the ab plane and 51.3 along c, with a harmonic mean of 51.2.", "The mean plasma frequency is 0.97 eV for the majority spin and 0.96 eV for the minority spin, which add in squares. In these sums the two spins have 0.34 and 0.40 states per eV and atom, with root-mean-square velocities of 1.82 and 1.68 × 10⁵ m/s. With one relaxation time, the current's spin polarisation is 0%.", "The remaining notes are on the crystal's structure and ground state.", "The magnetic order is undecided, since a rougher run with opposed spins, which are slight within the atomic spheres, ended near or below parallel spins and wasn't followed up. DFT often gives a metal weak moments that the real one lacks, so this one's may not be real."]}, "run_times": {"this_property": ["r²SCAN single point with band energies, 5 runs (16 atoms, 216 k-points, spin-polarised): from 57 s (bands at 20 k-points) to 4.8 min (bands at 112 k-points) on 16 vCPUs, summing to 17 min.", "BoltzTraP2, band interpolation and Boltzmann transport, 3 runs (16 atoms, 22 bands): from 4 s (20 irreducible k-points) to 4 s (112 irreducible k-points) on 4 vCPUs (AMD EPYC), summing to 12 s.", "Together these used 4.7 vCPU-hours."]}}